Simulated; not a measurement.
{"formula": "FrCu2F6", "space_group": "I4_1/amd", "property": "magnetic ground state among collinear orders", "method": {"name": "r²SCAN", "program": "dft", "known_error": "On oxides and halides that come out as metals without a U in our tests, it told rightly whether a magnet has a net moment or is an antiferromagnet in 25 of 44, and gave moments to 32 of 38 that have no magnetic order."}, "notes": ["The moments are spins alone, and a site's is that within a sphere whose radius is about 0.4 of its atom's shortest bond.", "A label such as F1 counts that element's sites, in the structure's order.", "Nearly all the compounds of Fr from which the hull is built are copies of like elements' compounds, so a missing competing phase is likelier than usual.", "Without a U, r²SCAN can turn an insulating oxide or halide with moments into a metal.", "r²SCAN can give a metal moments that are too large, or that the real one lacks, and can choose the wrong order."], "caution": "Some of these results are doubtful; see the notes after them.", "structure": {"origin_choice": 2, "cell": {"a": 7.317, "c": 10.056}, "sites": [["Fr", "4a", 0, 0.75, 0.125], ["Cu", "8d", 0, 0, 0.5], ["F", "8e", 0, 0.25, 0.1806], ["F", "16g", 0.3116, 0.5616, 0.875]], "relaxed_in": "r²SCAN", "starting_structure": "a guess, made by putting other elements into another crystal's structure, with its cell estimated from like compounds, by learned potentials and a fit to DFT's volumes"}, "values": {"magnetic_order": "antiferromagnetic", "kind_of_order_is_decided_in_this_method": true, "net_moment_μB_per_formula_unit": 0.0, "site_moments_μB": {"Cu": [0.98, -0.98], "F1": [0.1, -0.1]}, "with_spin_orbit": {"sizes_of_spin_moments_μB": {"Cu": 0.97}}, "without_it_on_the_same_k_points": {"sizes_of_spin_moments_μB": {"Cu": 0.98}}, "list_of_orders": [{"order": "the ground state's order (spins opposed in 2/3 of the Cu–Cu pairs at 3.62 Å and 2/3 at 6.27 Å)", "energy_meV_per_magnetic_atom": -30}, {"order": "spins opposed in 2/3 of the Cu–Cu pairs at 3.62 Å and 1/3 at 6.27 Å", "energy_meV_per_magnetic_atom": -5.2}, {"order": "spins opposed in 1/3 of the Cu–Cu pairs at 3.62 Å and 2/3 at 6.27 Å", "energy_meV_per_magnetic_atom": -3.5}, {"order": "parallel spins", "energy_meV_per_magnetic_atom": 0}]}, "ground_state": {"method": "r²SCAN", "program": "dft", "energy_above_hull_meV_per_atom": 0}, "notes_on_the_results": {"notes": ["The values with spin–orbit coupling rest on a further run, with no atom moved and the spins started at right angles to c. All the others leave it out.", "By their coarse meshes of k-points, the list's energies can be several meV off.", "Spins are opposed in all of the Cu–Cu pairs at 3.61 Å and in none at 3.66 Å. The spins form alternating (001) layers, 2.5 Å apart. The pairs that F bridges at over 140° are Cu–F–Cu at 3.61 Å (140°), all opposed.", "This is the lowest state found from six collinear starts. The list's distances and energies, per Cu, are from rougher runs with fewer k-points, on the structure relaxed from parallel spins. With the two compared states relaxed and with the full k-points, this state lies 44 meV per Cu below parallel spins. The list leaves out further states, from +1.8 up. In the list, the states at −5.2, −3.5 and 0 are metals.", "The starting and relaxed structures are both distorted forms of one more symmetric crystal, but about different axes of it. The given structure, and any values by direction, are those of one domain of that distortion. A mixture of domains, or warmth, could average the distortion out."]}}